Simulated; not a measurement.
{"series": "Sn clusters on bare WC(0001), ending in W", "what_changes": "the number of atoms", "about": "These values are gathered from the members' own records, and the series may have further members that aren't given here. A pair of members is compared in the methods that have both. The methods disagree on it if two put it in opposite orders, each by more than any stated margin, and it's otherwise too close to tell if one is within that margin. Signs are counted likewise. A percentage is null where the mean size is within the margin. Agreement between methods doesn't show that they're right.", "quantities": [{"quantity": "binding of the last atom, against a lone adatom, in eV", "methods_and_checks": ["Slab DFT in our DFT code, on the lowest flat and heaped clusters that a search with learned potentials and DFT found. Each semilocal method relaxed those, and any hybrid's or VASP's values are single points. A positive binding is a gain. One that breaks or much stretches a bond of the slab counts as reacted, and is used only where no other was found, or where most clusters react. A cluster is heaped if an atom sits on top of others, or stands over 1.2 Å above one and clearly further from the slab, so an upright one counts. Any other is called flat, and can be tilted, puckered or even three-dimensional. Either may be a saddle. This method missed our own marks against measurements. In r²SCAN+rVV10, dimers' binding on metals had a median error of 47% (0.09 eV; always guessing the measured median gives 34%), too strong in 6 of 14, with the right sign in 10 of 11 changes over 0.1 eV. Lone atoms' binding, nearly all on metals, had a median error of 26% (0.53 eV; always guessing the measured median gives 15%), too strong in 21 of 26, with the right sign in 48 of 62 changes over 0.1 eV. Whether the flat cluster of six is the lower gave the observed wetting in 50 of 59 pairs, and wrongly said 'wets' in 9 and 'does not wet' in 0, while guessing that metals alone are wetted gets 50. No nitride, silica or passivated face was among these. The search can miss a form's lowest cluster, and the slab, its mesh or a sheet's cell can be too small. A search of twice the effort from another seed, on 25 random pairs whose surface mostly stays intact, ended over 0.1 eV lower for 8 of 129 structures and as much higher for 1 (by at most 1.2 eV, or 11% of that one's binding against free atoms). It found 6 forms that the first hadn't, and missed 3. With a denser mesh (and a metal one layer thicker) or a wider sheet, the binding per atom of 12 clusters of four against free atoms moved by at most 0.09 eV (2%). Heaped less flat moved by at most 0.11 eV (10% of its mean size), but for one case whose new search missed the lowest heap, by 2.0 eV."], "members": [{"member": "2 atoms", "note": "Its own record lists doubts.", "r²SCAN+rVV10": 0.63, "RPBE": 0.58, "PBEsol": 0.59}, {"member": "3 atoms", "note": "Its own record lists doubts.", "r²SCAN+rVV10": 0.7, "RPBE": 0.61, "PBEsol": 0.84}, {"member": "4 atoms", "note": "Its own record lists doubts.", "r²SCAN+rVV10": 0.5, "RPBE": 0.38, "PBEsol": 0.44}], "agreement": {"margin": 0.05, "all methods": {"on_each_member's_sign": {"agree": 3, "disagree": 0}, "on_each_pair's_order": {"agree": 2, "disagree": 0, "too_close_to_tell": 1}}, "RPBE against r²SCAN+rVV10": {"on_each_member's_sign": {"agree": 3, "disagree": 0}, "on_each_pair's_order": {"agree": 2, "disagree": 0, "too_close_to_tell": 1}, "mean_difference": -0.0867, "mean_absolute_difference_as_percent_of_the_mean_size": 14.2, "mean_absolute_difference_in_changes_between_members_as_percent_of_their_mean_size": 35.0}, "PBEsol against r²SCAN+rVV10": {"on_each_member's_sign": {"agree": 3, "disagree": 0}, "on_each_pair's_order": {"agree": 3, "disagree": 0}, "mean_difference": 0.0133, "mean_absolute_difference_as_percent_of_the_mean_size": 13.1, "mean_absolute_difference_in_changes_between_members_as_percent_of_their_mean_size": 100.0}}}, {"quantity": "heaped less flat, for the whole cluster (positive if flat is lower), in eV", "methods_and_checks": ["Slab DFT in our DFT code, on the lowest flat and heaped clusters that a search with learned potentials and DFT found. Each semilocal method relaxed those, and any hybrid's or VASP's values are single points. A positive binding is a gain. One that breaks or much stretches a bond of the slab counts as reacted, and is used only where no other was found, or where most clusters react. A cluster is heaped if an atom sits on top of others, or stands over 1.2 Å above one and clearly further from the slab, so an upright one counts. Any other is called flat, and can be tilted, puckered or even three-dimensional. Either may be a saddle. This method missed our own marks against measurements. In r²SCAN+rVV10, dimers' binding on metals had a median error of 47% (0.09 eV; always guessing the measured median gives 34%), too strong in 6 of 14, with the right sign in 10 of 11 changes over 0.1 eV. Lone atoms' binding, nearly all on metals, had a median error of 26% (0.53 eV; always guessing the measured median gives 15%), too strong in 21 of 26, with the right sign in 48 of 62 changes over 0.1 eV. Whether the flat cluster of six is the lower gave the observed wetting in 50 of 59 pairs, and wrongly said 'wets' in 9 and 'does not wet' in 0, while guessing that metals alone are wetted gets 50. No nitride, silica or passivated face was among these. The search can miss a form's lowest cluster, and the slab, its mesh or a sheet's cell can be too small. A search of twice the effort from another seed, on 25 random pairs whose surface mostly stays intact, ended over 0.1 eV lower for 8 of 129 structures and as much higher for 1 (by at most 1.2 eV, or 11% of that one's binding against free atoms). It found 6 forms that the first hadn't, and missed 3. With a denser mesh (and a metal one layer thicker) or a wider sheet, the binding per atom of 12 clusters of four against free atoms moved by at most 0.09 eV (2%). Heaped less flat moved by at most 0.11 eV (10% of its mean size), but for one case whose new search missed the lowest heap, by 2.0 eV."], "members": [{"member": "3 atoms", "note": "Its own record lists doubts.", "r²SCAN+rVV10": 2.39, "RPBE": 1.99, "PBEsol": 2.39}, {"member": "4 atoms", "note": "Its own record lists doubts.", "r²SCAN+rVV10": 1.63, "RPBE": 1.28, "PBEsol": 1.58}], "agreement": {"margin": 0.05, "all methods": {"on_each_member's_sign": {"agree": 2, "disagree": 0}, "on_each_pair's_order": {"agree": 1, "disagree": 0}}, "RPBE against r²SCAN+rVV10": {"on_each_member's_sign": {"agree": 2, "disagree": 0}, "on_each_pair's_order": {"agree": 1, "disagree": 0}, "mean_difference": -0.375, "mean_absolute_difference_as_percent_of_the_mean_size": 18.7, "mean_absolute_difference_in_changes_between_members_as_percent_of_their_mean_size": 6.6}, "PBEsol against r²SCAN+rVV10": {"on_each_member's_sign": {"agree": 2, "disagree": 0}, "on_each_pair's_order": {"agree": 1, "disagree": 0}, "mean_difference": -0.025, "mean_absolute_difference_as_percent_of_the_mean_size": 1.2, "mean_absolute_difference_in_changes_between_members_as_percent_of_their_mean_size": 6.6}}}]}